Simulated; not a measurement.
{"material": "Pm-3m NdZn(110) on P-3m1 AgScSe₂(10-12)", "family": "metals on semiconductors and insulators", "design": {"substrate": "AgScSe2", "film": "NdZn", "fit": 1}, "method": "One abrupt interface between two stoichiometric slabs in vacuum, at 0 K, with the film strained to the substrate. Indices are on the axes of each space group's standard setting. Each crystal was relaxed beforehand in r²SCAN+rVV10 in VASP. The learned potential PET-MAD ranked its faces and endings, and with D3 chose the arrangement, and but for magnetic metals and some other magnets set the film's thinning and inner displacements and each slab's far face, which DFT holds as they are. r²SCAN+rVV10 in our DFT code (PAW, 480 eV, dipole correction) relaxed up to 6 Å on each side of the interface, and the same atoms of each slab alone, for up to three pairs of endings. The values are those of the pair with the highest work of separation less the cost of its two cuts, which is the potential's less what the bare slabs gain in DFT. Band edges are those of the unstrained bulk crystals in HSE06, plus any spin–orbit shift from r²SCAN in VASP, lined up by the atoms' potentials in each slab's middle, and followed to the interface along any field there.", "check_against_measurements": {"summary": "The barriers were compared with published measurements on 249 pairs, whatever face was measured and with a pair's two barriers related by its measured gap, and were 0.45 eV off for electrons and 0.53 for holes (root mean square), with the largest misses on wide gaps. Their differences between two substrates under one metal beat predicting none, though for electrons only narrowly without the gaps of over 5 eV, but those between two metals on one substrate didn't: they were 0.44 eV off against 0.38, though 70% of those measured at 0.2 eV or more had the right sign. The works were compared with those of 62 pairs, mostly from liquid drops on ceramics or glass and then raised by 28% (the median by which the solid metals' calculated surface energies exceed their liquids' measured surface tensions), and were 0.76 J/m² too high on average, most of all on nitrides, SiC and diamond, and their differences were worse than predicting none (1.04 against 0.54 J/m²). The dipole is unchecked. Where two metals' barriers were calculated to differ by 0.65 eV or more, the measured difference was typically a third of that, so a ranking of metals is the calculation's, and may not hold in real contacts. The 25 electron barriers that were calculated at 0.6 eV or less, with 1.5 eV or more for holes, were 0.5 eV too low on average. About a fifth of the library was added after this comparison: most of its magnets, ordered alloys and semimetals, every crystal of over 24 atoms, and those with Pr, Nd or a noble gas. Eleven electron barriers with those metals, seven of them Cr's, were then 0.77 eV off, or 0.43 without Cr on BN, which was 2.2 eV too low. Three more were stopped unfinished.", "properties": {"electron barrier": {"bar": "missed, with an error in a change of substrate of 0.63 eV, against a bar of 0.40 and 1.31 for predicting no change", "least_change_taken_as_resolved": "0.65 eV"}, "hole barrier": {"bar": "missed, with an error in a change of substrate of 0.80 eV, against a bar of 0.40 and 1.71 for predicting no change", "least_change_taken_as_resolved": "0.8 eV"}}, "failed": {"a barrier's change between two metals on one substrate": "an error of 0.44 eV, against a bar of 0.40 and 0.38 for predicting no change", "work of separation": "an error in a change of 1.04 J/m², against a bar of 0.45 and 0.54 for predicting no change"}}, "known_limit": "Against measurements of liquid metals on crystals with a gap, this method's works of separation did worse than predicting no change. They are those of ideal, clean faces, and can be many times the measured ones, above all on diamond, SiC and nitrides.", "warnings": ["The 4f electrons of Nd are held in the core, as for a trivalent atom, by pslibrary's PAW files with an added f projector that was set by agreement with VASP.", "Nothing tests how far the two crystals would react in time, or whether this interface could be grown. Other faces, endings or oxygen contents can give very different values."], "caution": "Some of these results are doubtful; see the notes after them.", "substrate": {"formula": "AgScSe2", "space_group": "P-3m1", "lattice_lengths_A": [3.885, 3.885, 6.591], "face": "(10-12)", "cells_in_the_ending": 1, "outer_planes_before_relaxing": "Se, AgSc at 0.3 Å, Se at 0.6 Å, Se at 2.4 Å", "on_the_relaxed_bare_face": "each element's outermost atom lies at a depth of 0.0 Å for Se, 0.4 Å for Sc and 0.7 Å for Ag", "hse06_gap_eV": 1.35, "r2scan_rvv10_gap_without_spin_orbit_coupling_eV": 0.91, "spin_orbit_coupling_included": true, "bare_ionisation_energy_eV": 5.4, "bare_electron_affinity_eV": 4.05}, "film": {"formula": "NdZn", "space_group": "Pm-3m", "lattice_lengths_A": [3.652, 3.652, 3.652], "face": "(110)", "cells_in_the_ending": 1, "outer_planes_before_relaxing": "NdZn, NdZn at 2.6 Å", "on_the_relaxed_bare_face": "each element's outermost atom lies at a depth of 0.0 Å for Nd and 0.1 Å for Zn", "note": "The lattice lengths are the unstrained crystal's, and the bare levels the strained film's.", "bare_work_function_eV": 3.46}, "fit": "6 cells of NdZn(110) on 3 of AgScSe₂(10-12), with [1-10] along [4-2-2-3], in 109.8 Å² and 180 atoms; the film is strained by +1.5% and −4.4% in the plane and +1.7% along its normal", "values": {"electron_barrier_eV": 0.21, "hole_barrier_eV": 1.14, "work_of_separation_J_per_m2": 1.77, "shortest_distance_across_A": 2.6, "interface_dipole_eV": -0.8}, "standard_errors": {"electron_barrier_eV": 0.2, "hole_barrier_eV": 0.2, "interface_dipole_eV": 0.2}, "definitions": {"electron_barrier_eV": "The substrate's conduction edge less the Fermi level.", "hole_barrier_eV": "The Fermi level less the substrate's valence edge.", "work_of_separation_J_per_m2": "The energy to part the interface into two relaxed slabs, with the film still strained.", "shortest_distance_across_A": "The shortest distance between an atom of the substrate and one of the film.", "interface_dipole_eV": "How far joining raises the film's levels against the substrate's, from where a common vacuum level puts them.", "standard_errors": "Rough allowances for tied endings, a field in a slab, charge in r²SCAN's bands or a semimetal's gap on the k-mesh. They aren't statistical, and leave out the method's own error."}, "search": ["the learned potential PET-MAD, with D3's dispersion, relaxed 32 placings, and has a work of separation of 1.80 J/m² for this one", "AgScSe₂ ends, before relaxing and in one cell of its face, in Se, AgSc at 0.3 Å, Se at 0.6 Å, Se at 2.4 Å", "NdZn ends, before relaxing and in one cell of its face, in NdZn, NdZn at 2.6 Å", "the potential has no spin, and was given La in place of Nd"], "other_endings": [], "bonding": "shortest distance across 2.60 Å (Zn–Ag, the film's atom first); contacts within 1.17 times their covalent radii and 0.7 Å of both atoms' shortest: Zn–Ag 3.6 per nm² at 2.60–3.10 Å, Zn–Se 0.9 per nm² at 2.64 Å, Nd–Se 10.0 per nm² at 2.90–3.18 Å, Nd–Ag 6.4 per nm² at 3.03–3.26 Å, Zn–Sc 2.7 per nm² at 3.07–3.32 Å, Nd–Sc 1.8 per nm² at 3.38–3.64 Å", "structure": {"cell_A": [[3.885, 9.419, 0.0], [-11.655, 0.0, 0.0], [0.0, 0.0, 50.4]], "symbols": "Se Ag Sc Se Se Ag Sc Se Se Ag Sc Se Se Ag Sc Se Se Ag Sc Se Se Ag Sc Se Se Ag Sc Se Se Ag Sc Se Se Ag Sc Se Se Ag Sc Se Se Ag Sc Se Se Ag Sc Se Se Ag Sc Se Se Ag Sc Se Se Ag Sc Se Se Ag Sc Se Se Ag Sc Se Se Ag Sc Se Se Ag Sc Se Se Ag Sc Se Se Ag Sc Se Se Ag Sc Se Se Ag Sc Se Se Ag Sc Se Se Ag Sc Se Se Ag Sc Se Se Ag Sc Se Se Ag Sc Se Se Ag Sc Se Se Ag Sc Se Nd Zn Nd Zn Nd Zn Nd Zn Nd Zn Nd Zn Nd Zn Nd Zn Nd Zn Nd Zn Nd Zn Nd Zn Nd Zn Nd Zn Nd Zn Nd Zn Nd Zn Nd Zn Nd Zn Nd Zn Nd Zn Nd Zn Nd Zn Nd Zn Nd Zn Nd Zn Nd Zn Nd Zn Nd Zn Nd Zn", "substrate_atoms": 120, "positions_from_the_learned_potential_A": [[-5.83, 3.78, 7.63], [-5.83, 6.94, 8.32], [-7.77, 1.99, 8.09], [-5.83, 0.11, 7.99], [-7.77, 6.16, 10.01], [-7.78, 9.02, 10.13], [-5.83, 4.29, 10.25], [-7.77, 2.42, 10.66], [-5.83, 8.6, 12.34], [-5.83, 2.01, 12.65], [-7.77, 6.72, 12.65], [-5.83, 4.85, 12.96], [-3.89, 1.58, 14.69], [-7.77, 4.42, 15.0], [-5.83, 9.13, 15.0], [-7.77, 7.25, 15.32], [-5.83, 3.99, 17.05], [-5.83, 6.82, 17.36], [-7.77, 2.11, 17.36], [-5.83, 0.23, 17.67], [-3.89, 6.39, 19.4], [-7.77, 9.22, 19.71], [-5.83, 4.51, 19.71], [-7.77, 2.64, 20.03], [-5.83, 8.8, 21.75], [-5.83, 2.21, 22.07], [-7.77, 6.92, 22.07], [-5.83, 5.04, 22.38], [-3.89, 1.78, 24.11], [-7.77, 4.61, 24.42], [-5.83, 9.32, 24.42], [-7.76, 7.47, 24.75], [-5.79, 4.24, 26.41], [-5.84, 7.09, 26.77], [-7.7, 2.37, 26.72], [-5.83, 0.49, 27.16], [-3.91, 6.82, 28.86], [-7.79, 0.48, 29.53], [-5.72, 4.91, 29.0], [-7.77, 3.21, 29.37], [-1.94, 3.78, 7.63], [-1.95, 6.94, 8.32], [-3.89, 1.99, 8.09], [-1.94, 0.11, 7.99], [-3.89, 6.16, 10.01], [-3.89, 9.02, 10.13], [-1.94, 4.29, 10.25], [-3.88, 2.42, 10.66], [-1.94, 8.6, 12.34], [-1.94, 2.01, 12.65], [-3.89, 6.72, 12.65], [-1.94, 4.85, 12.96], [-0.0, 1.58, 14.69], [-3.89, 4.42, 15.0], [-1.94, 9.13, 15.0], [-3.89, 7.25, 15.32], [-1.94, 3.99, 17.05], [-1.94, 6.82, 17.36], [-3.89, 2.11, 17.36], [-1.94, 0.23, 17.67], [-0.0, 6.39, 19.4], [-3.89, 9.22, 19.71], [-1.94, 4.51, 19.71], [-3.89, 2.64, 20.03], [-1.94, 8.8, 21.75], [-1.94, 2.21, 22.07], [-3.89, 6.92, 22.07], [-1.94, 5.04, 22.38], [-0.0, 1.78, 24.11], [-3.89, 4.61, 24.42], [-1.94, 9.32, 24.42], [-3.9, 7.47, 24.74], [-1.96, 4.18, 26.47], [-2.07, 7.04, 26.74], [-3.88, 2.28, 26.74], [-1.91, 0.42, 27.22], [-0.1, 6.58, 28.74], [-1.16, 9.22, 29.78], [-2.09, 4.81, 29.06], [-3.97, 2.92, 29.4], [-9.71, 3.78, 7.63], [1.94, 6.94, 8.32], [-0.0, 1.99, 8.09], [-9.71, 0.11, 7.99], [-0.0, 6.16, 10.01], [-0.01, 9.02, 10.13], [-9.71, 4.29, 10.25], [0.0, 2.42, 10.66], [1.94, 8.6, 12.34], [-9.71, 2.01, 12.65], [0.0, 6.72, 12.65], [1.94, 4.85, 12.96], [-7.77, 1.58, 14.69], [0.0, 4.42, 15.0], [1.94, 9.13, 15.0], [0.0, 7.25, 15.32], [-9.71, 3.99, 17.05], [1.94, 6.82, 17.36], [0.0, 2.11, 17.36], [-9.71, 0.23, 17.67], [-7.77, 6.39, 19.4], [-0.0, 9.22, 19.71], [-9.71, 4.51, 19.71], [0.0, 2.64, 20.03], [1.94, 8.8, 21.75], [-9.71, 2.21, 22.07], [-0.0, 6.92, 22.07], [1.94, 5.04, 22.38], [-7.77, 1.78, 24.11], [-0.0, 4.61, 24.42], [1.94, 9.32, 24.42], [-0.02, 7.46, 24.76], [-9.74, 4.15, 26.33], [1.94, 6.99, 26.68], [-0.05, 2.28, 26.7], [-9.66, 0.5, 27.17], [-7.85, 6.6, 28.82], [1.55, 8.53, 29.8], [1.78, 4.71, 28.83], [-0.04, 2.81, 29.43], [-8.21, 5.03, 42.77], [2.8, 8.16, 42.34], [-7.23, 7.39, 39.78], [1.84, 5.83, 40.21], [-8.21, 5.03, 37.19], [2.8, 8.17, 37.19], [-7.04, 7.28, 34.24], [1.72, 6.21, 34.47], [-8.16, 5.36, 31.72], [2.55, 8.38, 32.2], [-10.15, 0.32, 42.77], [0.86, 3.45, 42.34], [-9.17, 2.68, 39.78], [-0.11, 1.12, 40.21], [-10.15, 0.32, 37.19], [0.86, 3.46, 37.19], [-9.21, 2.95, 34.48], [-11.27, 0.86, 33.24], [-7.0, 9.21, 29.83], [1.13, 3.08, 31.8], [0.21, 6.6, 42.77], [-4.32, 0.31, 42.34], [1.19, 8.96, 39.78], [-1.4, 7.4, 40.21], [0.21, 6.6, 37.19], [-4.32, 0.32, 37.19], [1.46, 9.42, 34.77], [-0.95, 7.34, 34.35], [0.19, 6.23, 31.78], [-0.3, 9.18, 32.28], [-1.74, 1.89, 42.77], [-2.38, 5.02, 42.34], [-0.75, 4.25, 39.78], [-3.34, 2.69, 40.21], [-1.73, 1.89, 37.19], [-2.38, 5.03, 37.19], [-0.66, 3.93, 34.55], [-3.7, 3.01, 34.04], [-2.08, 1.91, 31.49], [-2.59, 4.81, 32.2], [-3.03, 8.17, 42.77], [-7.56, 1.88, 42.34], [-5.93, 1.11, 39.78], [-4.64, 8.97, 40.21], [-3.03, 8.17, 37.19], [-7.56, 1.89, 37.19], [-5.9, 0.88, 34.66], [-4.8, 9.23, 34.37], [-3.38, 7.74, 31.72], [-8.87, 0.96, 32.09], [-4.97, 3.46, 42.77], [-5.62, 6.59, 42.34], [-3.99, 5.82, 39.78], [-6.58, 4.26, 40.21], [-4.97, 3.46, 37.19], [-5.62, 6.6, 37.19], [-3.76, 6.08, 34.72], [-6.29, 4.1, 34.33], [-6.05, 2.29, 31.62], [-5.21, 5.27, 32.12]], "relaxed_positions_A": [[-5.83, 3.78, 7.63], [-5.83, 6.94, 8.32], [-7.77, 1.99, 8.09], [-5.83, 0.11, 7.99], [-7.77, 6.16, 10.01], [-7.78, 9.02, 10.13], [-5.83, 4.29, 10.25], [-7.77, 2.42, 10.66], [-5.83, 8.6, 12.34], [-5.83, 2.01, 12.65], [-7.77, 6.72, 12.65], [-5.83, 4.85, 12.96], [-3.89, 1.58, 14.69], [-7.77, 4.42, 15.0], [-5.83, 9.13, 15.0], [-7.77, 7.25, 15.32], [-5.83, 3.99, 17.05], [-5.83, 6.82, 17.36], [-7.77, 2.11, 17.36], [-5.83, 0.23, 17.67], [-3.89, 6.39, 19.4], [-7.77, 9.22, 19.71], [-5.83, 4.51, 19.71], [-7.77, 2.64, 20.03], [-5.83, 8.8, 21.75], [-5.83, 2.21, 22.07], [-7.77, 6.92, 22.07], [-5.83, 5.04, 22.38], [-3.89, 1.78, 24.11], [-7.77, 4.61, 24.42], [-5.83, 9.32, 24.42], [-7.76, 7.45, 24.75], [-5.78, 4.24, 26.39], [-5.81, 7.12, 26.85], [-7.7, 2.38, 26.73], [-5.83, 0.49, 27.14], [-3.86, 6.78, 28.89], [-7.92, 0.47, 29.62], [-5.71, 4.91, 28.99], [-7.74, 3.18, 29.32], [-1.94, 3.78, 7.63], [-1.95, 6.94, 8.32], [-3.89, 1.99, 8.09], [-1.94, 0.11, 7.99], [-3.89, 6.16, 10.01], [-3.89, 9.02, 10.13], [-1.94, 4.29, 10.25], [-3.88, 2.42, 10.66], [-1.94, 8.6, 12.34], [-1.94, 2.01, 12.65], [-3.89, 6.72, 12.65], [-1.94, 4.85, 12.96], [0.0, 1.58, 14.69], [-3.89, 4.42, 15.0], [-1.94, 9.13, 15.0], [-3.89, 7.25, 15.32], [-1.94, 3.99, 17.05], [-1.94, 6.82, 17.36], [-3.89, 2.11, 17.36], [-1.94, 0.23, 17.67], [0.0, 6.39, 19.4], [-3.89, 9.22, 19.71], [-1.94, 4.51, 19.71], [-3.89, 2.64, 20.03], [-1.94, 8.8, 21.75], [-1.94, 2.21, 22.07], [-3.89, 6.92, 22.07], [-1.94, 5.04, 22.38], [0.0, 1.78, 24.11], [-3.89, 4.61, 24.42], [-1.94, 9.32, 24.42], [-3.89, 7.46, 24.73], [-1.95, 4.18, 26.47], [-2.04, 7.09, 26.8], [-3.88, 2.29, 26.75], [-1.94, 0.42, 27.17], [-0.05, 6.53, 28.76], [-1.28, 9.14, 29.75], [-2.06, 4.78, 29.08], [-3.94, 2.9, 29.43], [-9.71, 3.78, 7.63], [1.94, 6.94, 8.32], [-0.0, 1.99, 8.09], [-9.71, 0.11, 7.99], [-0.0, 6.16, 10.01], [-0.01, 9.02, 10.13], [-9.71, 4.29, 10.25], [0.0, 2.42, 10.66], [1.94, 8.6, 12.34], [-9.71, 2.01, 12.65], [0.0, 6.72, 12.65], [1.94, 4.85, 12.96], [-7.77, 1.58, 14.69], [0.0, 4.42, 15.0], [1.94, 9.13, 15.0], [0.0, 7.25, 15.32], [-9.71, 3.99, 17.05], [1.94, 6.82, 17.36], [0.0, 2.11, 17.36], [-9.71, 0.23, 17.67], [-7.77, 6.39, 19.4], [0.0, 9.22, 19.71], [-9.71, 4.51, 19.71], [0.0, 2.64, 20.03], [1.94, 8.8, 21.75], [-9.71, 2.21, 22.07], [0.0, 6.92, 22.07], [1.94, 5.04, 22.38], [-7.77, 1.78, 24.11], [0.0, 4.61, 24.42], [1.94, 9.32, 24.42], [-0.01, 7.45, 24.75], [-9.75, 4.14, 26.32], [1.94, 7.04, 26.76], [-0.04, 2.26, 26.72], [-9.67, 0.47, 27.15], [-7.85, 6.57, 28.87], [1.48, 8.75, 29.78], [1.79, 4.65, 28.85], [-0.05, 2.71, 29.42], [-8.17, 5.09, 42.6], [2.84, 8.23, 42.17], [-7.18, 7.46, 39.62], [1.88, 5.89, 40.05], [-8.16, 5.1, 37.03], [2.84, 8.24, 37.03], [-7.07, 7.44, 34.24], [1.74, 6.18, 34.4], [-8.14, 5.28, 31.68], [2.58, 8.38, 32.1], [-10.11, 0.39, 42.6], [0.9, 3.52, 42.17], [-9.13, 2.75, 39.62], [-0.06, 1.18, 40.05], [-10.11, 0.39, 37.03], [0.9, 3.53, 37.03], [-9.15, 2.93, 34.37], [-11.28, 0.92, 33.23], [-7.05, 9.19, 29.82], [1.08, 3.21, 31.75], [0.25, 6.66, 42.6], [-4.28, 0.38, 42.17], [1.23, 9.03, 39.62], [-1.36, 7.46, 40.05], [0.25, 6.67, 37.03], [-4.28, 0.39, 37.03], [1.38, 9.35, 34.6], [-1.07, 7.39, 34.26], [0.18, 6.35, 31.71], [-0.37, 9.26, 32.21], [-1.69, 1.96, 42.6], [-2.34, 5.09, 42.17], [-0.71, 4.32, 39.62], [-3.3, 2.75, 40.05], [-1.69, 1.96, 37.03], [-2.34, 5.1, 37.03], [-0.69, 4.09, 34.42], [-3.66, 3.02, 33.97], [-2.03, 1.97, 31.58], [-2.55, 4.91, 32.11], [-2.99, 8.23, 42.6], [-7.52, 1.95, 42.17], [-5.89, 1.18, 39.62], [-4.6, 9.03, 40.05], [-2.98, 8.24, 37.03], [-7.52, 1.96, 37.03], [-5.9, 1.05, 34.59], [-4.7, 9.22, 34.31], [-3.38, 7.84, 31.75], [-8.91, 0.98, 32.05], [-4.93, 3.52, 42.6], [-5.57, 6.66, 42.17], [-3.95, 5.89, 39.62], [-6.54, 4.32, 40.05], [-4.93, 3.53, 37.03], [-5.57, 6.67, 37.03], [-3.85, 5.98, 34.57], [-6.32, 4.12, 34.19], [-6.01, 2.31, 31.54], [-5.23, 5.33, 31.99]], "largest_force_eV_per_A": 0.018}, "notes_on_the_results": {"warnings": ["The Fermi level has reached r²SCAN's own conduction band, whose carriers hold it back, so the barriers are less sure. The edges are read just behind the relaxed atoms.", "The joined cell has rearranged, moving an atom of Ag in AgScSe₂ by 2.6 Å and an atom of Nd in NdZn by 2.2 Å, and another search could end elsewhere.", "The crystals have begun to react or mix, and the values include that. These atoms have lost at least half of their shortest bonds to their own crystal, and are bonded to the other: 1 Nd of NdZn (from Zn to Se).", "In the joined cell, through much of the slab of NdZn, some distances between neighbours have changed by about 0.3 Å beyond any strain, so it may no longer have the structure that is named."]}, "run_times": ["structure search with the learned potential PET-MAD and D3 (180 atoms): 346 s on 16 vCPUs (Intel Xeon).", "r²SCAN+rVV10 potentials and edges of a bulk crystal in our DFT code (4 atoms): 3 s on 16 vCPUs (AMD EPYC).", "HSE06 band edges of a bulk crystal in our DFT code (4 atoms): 14 s on 16 vCPUs (AMD EPYC).", "r²SCAN+rVV10 relaxation of a slab in our DFT code, 3 runs (60 to 180 atoms): 216 to 4,332 s each on 16 vCPUs (AMD EPYC, Intel Xeon).", "r²SCAN+rVV10 single point of a slab in our DFT code (180 atoms): 1,470 s on 60 vCPUs (Intel Xeon).", "r²SCAN+rVV10 single point of a slab in our DFT code, 2 runs (60 to 120 atoms): 141 to 304 s each on 16 vCPUs (Intel Xeon)."]}